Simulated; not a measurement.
{"formula": "CuPS4", "space_group": "C2/c", "property": "effective masses", "method": {"name": "r²SCAN+rVV10 without spin–orbit coupling or phonons, as the bare bands' conductivity masses, averaged over each edge's carriers at 300 K", "program": "The DFT code and BoltzTraP2 26.3.1"}, "notes": ["A carrier's mass is the harmonic mean over directions.", "The distance to the next band is the least at one k-point, among the states within 0.1 eV of the edge.", "Coordinates of k are in the reciprocal axes of the conventional cell.", "The remaining notes are on the crystal's structure and ground state.", "r²SCAN+rVV10 puts Cu's and Ag's filled d levels too high, so such a compound's gap is typically 0.6 to 1.1 eV too narrow, and can close."], "caution": "Some of these results are doubtful; see the notes after them.", "structure": {"cell": {"a": 12.118, "b": 8.934, "c": 5.572, "beta": 106.93}, "sites": [["Cu", "4c", 0.25, 0.25, 0], ["P", "4e", 0, 0.7483, 0.25], ["S", "8f", 0.0986, 0.3687, 0.0508], ["S", "8f", 0.1305, 0.1342, 0.6752]], "relaxed_in": "r²SCAN+rVV10", "starting_structure": "a guess, made by putting other elements into another crystal's structure, and relaxing or resizing it with learned potentials"}, "values": {"electron_mass_mₑ": 1.6, "electron_masses_by_direction_mₑ": {"along a": 0.87, "along b": 1.7, "normal to the ab plane": 6.2}, "electron_density_of_states_mass_mₑ": 4.1, "effective_density_of_conduction_states_at_300_K_per_cm3": 2.1e+20, "conduction_bottom_at": "Γ", "distance_to_the_next_conduction_band_eV": 0.0, "hole_mass_mₑ": 3.0, "hole_masses_by_direction_mₑ": {"at 8° from c": 1.8, "along b": 2.8, "at 8° from the normal to the bc plane": 9.1}, "hole_density_of_states_mass_mₑ": 4.4, "effective_density_of_valence_states_at_300_K_per_cm3": 2.3e+20, "valence_top_at": "near k = (0.7, 0, −0.55)", "distance_to_the_next_valence_band_eV": 0.0}, "ground_state": {"method": "r²SCAN+rVV10", "program": "dft", "energy_above_hull_meV_per_atom": 51, "magnetic_order": "none"}, "notes_on_the_results": {"notes": ["HSE06 puts the valence top near k = (0.48, 0.02, −0.4), so the holes' masses may differ from these.", "The gap of these bands, 0.96 eV, is well under HSE06's with spin–orbit coupling, 1.71, so their edges may be other states than the real ones, or have other shapes.", "The remaining notes are on the crystal's structure and ground state.", "The crystal's relaxation began in space group P-1 with 12 atoms in the primitive cell, and ended within 0.03 Å of the higher symmetry of space group C2/c.", "Learned potentials relaxed some other structures of this formula and put them higher, and DFT didn't calculate them, so one may still be lower."], "on_the_method": {"known_error": "These bands' gap is far from HSE06's, which our tests don't cover, and a light band's mass can then be off by a factor of two or more."}}, "run_times": {"this_property": ["r²SCAN+rVV10 single point with band energies, 6 runs (12 atoms, 80 k-points): from 7 s (bands at 1 k-point) to 17 s (bands at 298 k-points) on 16 vCPUs (AMD EPYC), summing to 81 s.", "BoltzTraP2, band interpolation and Boltzmann transport (12 atoms, 6 bands, 635 irreducible k-points): 9 s on 4 vCPUs (AMD EPYC).", "Together these used 22 vCPU-minutes."]}}